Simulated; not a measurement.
{"reaction": "SiH3N(CH3)2 + (CH3)3CNH2 → SiH3NHC(CH3)3 + HN(CH3)2", "what": "Protolysis in the gas: the (CH3)3CNH of (CH3)3CNH2 takes the place of N(CH3)2 on Si, and that leaves with its H.", "about": "One reaction of two uncharged molecules in the gas. The first is a precursor for atomic layer or chemical vapour deposition, a fragment of one or the product of its earlier exchanges, and the other a co-reactant, etchant, by-product or radical that it may meet. Such reactions run where doses overlap, and are only analogues of those on a surface. The reaction was listed by rule, so the same pair may react faster in another way, and its molecules may never have been made. Each is taken as a monomer, though some, such as BH3 and many of Al's, dimerise. Formulas show which atoms are joined, and no multiple bonds.", "method": {"program": "PySCF 2.15.1, in Gaussian basis sets with density fitting. Elements beyond Kr have scalar-relativistic core potentials, and lighter ones no relativity.", "search": "The learned potential OrbMol-v2 searched each molecule's shapes, conformers and spins. It sought the path from random guesses with the bonds half made, and by drawing the free molecules together, and followed each saddle down on both sides. Isomers of one complex are taken to interconvert freely.", "structures": "The lowest few forms of each molecule and the lowest path's saddles were relaxed in ωB97X-D3(BJ), in def2-TZVP with def2-SVP on C and H. So were that path's intermediates, and the reactants' complex and the deepest one where the potential binds them by over 34 kJ/mol, in one whole spin. That functional also gave the harmonic vibrations (by finite differences), the dipoles, the Mayer bond orders and the Hirshfeld charges, whose free atoms are spherical, spin-restricted Hartree–Fock ones.", "energies": "Single points on those structures in def2-TZVPD, with no counterpoise correction. ωB97M-V is the main method, and each molecule has the spin that is lowest in it. Open shells are unrestricted, and so is a singlet saddle, pair's complex or molecule with a partly filled d shell, where ωB97X-D3(BJ) finds that lower. Those states were tested for stability only in that functional, from which the others start. The d⁰ molecules of Cr, Ru and Os were tested too, unless a doubt says otherwise, but are taken as open shells only where all four functionals prefer that by 8 kJ/mol or more, since exact exchange favours it. Other singlet molecules are restricted and untested. r²SCAN has no exact exchange, and usually puts barriers too low. Spin–orbit coupling is left out, but for the levels of free O, OH and halogen atoms, which are from separate first-order PBE0 runs in our DFT code.", "CCSD(T)": "On restricted Hartree–Fock orbitals with a frozen core, in def2-TZVPP, plus MP2's change on going to def2-QZVPP. It isn't extrapolated to a complete basis. Transition metals' outer s and p shells, and the d shells of Ga to Br and In to I, are correlated in these valence bases with no counterpoise correction, which overbinds their saddles and complexes (by up to 26 kJ/mol, or 39%, in a few tests in MP2).", "thermal_terms": "Ideal gases at 1 bar, of rigid rotors with unscaled harmonic vibrations, each in one conformer. The entropy of modes under about 100 cm⁻¹ is damped by Grimme's formula. All the methods share these terms.", "rates": "Transition-state theory from the free reactants over each saddle, with Eckart's tunnelling. That is in series with their meeting, as hard spheres 5 Å across, and with the products' parting, by detailed balance with such a meeting (or for a single product, with its falling apart at kT/h). They're forward rates, in the limit of high pressure, with any complex in a steady state. An error of 10 kJ/mol changes one eightfold at 300 °C. The shared entropies' error can be tenfold too, and isn't in the spread."}, "known_errors": ["Against measurements on small molecules, ωB97M-V missed three of our five marks. Its reaction enthalpies are off by 7 kJ/mol on average (8%) in 27 cases with no transition metal, which passed, and by 20 (24%) in 14 with one, which missed. Its 16 rates of abstraction are off threefold on average, which passed. Its 12 other rates are off twentyfold, and their changes between like cases by 106%, which missed. The worst are its only two of transition metals: Ti(NMe2)4 with NH3 is ten million times too slow, for no known reason, and Fe(CO)4 with H2, which changes spin, 20,000 times too fast. Its 20 activation energies are off by 7 kJ/mol (42%), which missed. In that order CCSD(T), which lacks that Ti case, is off by 6%, 16%, elevenfold, eightfold and 21%. Four more cases have no calculated rate. Nearly all the rates are of silanes and germanes, and none is of Mo, W, Ru, Rh or Ir, nor of an exchange between centres, a silylation, an addition to an oxo or a transfer of O.", "In 47 random cases with a rate, most of them small, a separate search from other random starts gave one over ten times higher in 1 (2%), by 300,000 times, and over ten times lower in 2.", "DFT refines only the potential's lowest saddle for a stage, unless that fails. "], "molecules": {"SiH3N(CH3)2": {"spin": "singlet", "reacting_bonds": ["Si–N 1.72 Å, order 1.11"], "charges_e": ["Si +0.34"], "dipole_D": 1.06, "symmetry_number": 1}, "(CH3)3CNH2": {"spin": "singlet", "reacting_bonds": ["H–N 1.02 Å, order 0.99"], "dipole_D": 1.29, "symmetry_number": 1}, "SiH3NHC(CH3)3": {"spin": "singlet", "reacting_bonds": ["Si–N 1.72 Å, order 1.12"], "charges_e": ["Si +0.33"], "dipole_D": 1.41, "symmetry_number": 1}, "HN(CH3)2": {"spin": "singlet", "reacting_bonds": ["H–N 1.01 Å, order 0.98"], "dipole_D": 1.07, "symmetry_number": 1}}, "reaction_enthalpy_at_298_K_kJ_mol": {"ωB97M-V": 1.3, "PW6B95-D3(BJ)": 0.3, "PBE0-D3(BJ)": 1.4, "r²SCAN-D4": 1.8, "CCSD(T)": 2.5, "range": "2.2 kJ/mol, of values near zero", "signs": "too near zero to tell"}, "of_which_zero_point_kJ_mol": 0.9, "reaction_entropy_at_298_K_J_mol_K": -3.0, "ωB97M-V_reaction_free_energy_at_1_bar_kJ_mol": {"100 °C": 2.6, "200 °C": 3.1, "300 °C": 3.7, "400 °C": 4.3}, "paths": [{"whole_spin": "singlet", "tries": 160, "path": "The lowest found. A lower one may exist.", "stages": [{"saddle_between": "the reactants' complex and the products' complex, by descents on the potential, whose saddle is like this one", "imaginary_mode_cm-1": "1314i", "enthalpy_over_the_free_reactants_at_298_K_kJ_mol": {"ωB97M-V": 102.7, "PW6B95-D3(BJ)": 103.7, "PBE0-D3(BJ)": 89.6, "r²SCAN-D4": 89.4, "range": "14.3 kJ/mol, 15% of their mean size", "signs": "agree"}, "of_which_zero_point_kJ_mol": -2.8, "entropy_at_298_K_J_mol_K": -192.3, "parting": ["Si–N 1.90 Å, order 0.73", "H–N 1.37 Å, order 0.42"], "forming": ["Si–N 2.03 Å, order 0.63", "H–N 1.23 Å, order 0.52"], "charge_on_the_first_reactants_atoms_e": -0.01, "structure_Å": "C 0.00 0.00 0.00; H 0.65 -0.52 -0.72; H -0.97 -0.53 0.04; H 0.48 -0.05 0.99; N -0.19 1.39 -0.41; C -0.95 2.16 0.57; H -0.98 3.22 0.27; H -0.49 2.09 1.56; H -2.00 1.80 0.63; Si -0.91 1.55 -2.17; H -1.57 2.85 -2.53; H -0.52 0.60 -3.25; H -2.18 0.81 -1.72; C 3.21 3.05 -2.74; H 3.48 2.98 -1.67; H 2.94 4.10 -2.96; H 4.10 2.80 -3.34; C 2.04 2.11 -3.07; C 1.69 2.24 -4.56; H 2.55 1.98 -5.20; H 1.38 3.27 -4.80; H 0.86 1.57 -4.83; C 2.45 0.67 -2.75; H 2.72 0.57 -1.68; H 1.64 -0.03 -2.97; H 3.33 0.37 -3.34; N 0.88 2.48 -2.24; H 0.72 1.99 -0.97; H 0.73 3.48 -2.33"}]}], "rates": {"°C": [100, 200, 300, 400], "log10_rate_constant_cm3_per_molecule_and_s": {"ωB97M-V": [-30.3, -27.4, -25.4, -24.0], "PW6B95-D3(BJ)": [-30.4, -27.5, -25.5, -24.0], "PBE0-D3(BJ)": [-28.5, -25.9, -24.2, -22.9], "r²SCAN-D4": [-28.5, -25.9, -24.2, -22.9], "range": [1.9, 1.6, 1.3, 1.1]}, "ωB97M-V_log10_chance_per_collision": [-20.9, -18.0, -16.0, -14.6], "ωB97M-V_limited_at_300_°C_by": "a saddle", "ωB97M-V_tunnelling_factor_at_the_highest_saddle": [3.8, 2.1, 1.7, 1.4]}, "run_times": ["search over shapes, conformers and spins, with the learned potential OrbMol-v2, 4 runs (10 to 19 atoms): 20 to 37 s each on 4 vCPUs (AMD EPYC).", "ωB97X-D3(BJ) relaxations and vibrations, and single points in four functionals, in PySCF, 3 runs (10 to 16 atoms): 95 to 340 s each on 4 vCPUs (AMD EPYC).", "ωB97X-D3(BJ) relaxations and vibrations, and single points in four functionals, in PySCF (19 atoms): 639 s on 8 vCPUs (Intel Xeon).", "search for a reaction's path, with the learned potential OrbMol-v2, 2 runs (29 atoms): 1,060 to 1,614 s each on 16 vCPUs (AMD EPYC).", "ωB97X-D3(BJ) saddle search and vibrations, and single points in four functionals, in PySCF (29 atoms): 3,518 s on 8 vCPUs (AMD EPYC).", "CCSD(T) in a triple-zeta basis, and MP2 in that and a quadruple-zeta one, in PySCF (13 atoms): 349 s on 8 vCPUs (AMD EPYC).", "CCSD(T) in a triple-zeta basis, and MP2 in that and a quadruple-zeta one, in PySCF, 2 runs (16 to 19 atoms): 439 to 1,160 s each on 16 vCPUs (AMD EPYC).", "CCSD(T) in a triple-zeta basis, and MP2 in that and a quadruple-zeta one, in PySCF (10 atoms): 91 s on 4 vCPUs (AMD EPYC)."]}